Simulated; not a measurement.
{"series": "Wet etching by HF₂⁻, with 2 further water molecules: Si(OH)₃ bound to a bridging C", "what_changes": "the group that leaves", "about": "These values are gathered from the members' own records, and the series may have further members that aren't given here. A pair of members is compared in the methods that have both. The methods disagree on it if two put it in opposite orders, each by more than any stated margin, and it's otherwise too close to tell if one is within that margin. Signs are counted likewise. A percentage is null where the mean size is within the margin. Agreement between methods doesn't show that they're right.", "quantities": [{"quantity": "the free-energy barrier at 25 °C, in kJ/mol, as the largest rise from the separate reactants, their complex or an intermediate", "methods_and_checks": ["Each cluster is a free molecule, whose name gives the bond that breaks after a dash, or as atoms 1 and 2 of its SMILES, and one step's rate isn't a film's etch rate. The functionals' values are def2-TZVPD single points by PySCF 2.15.1, in SMD water unless another continuum is named, on B3LYP-D4's structures, which a learned potential proposed, and with B3LYP-D4's vibrations. Any CCSD(T) is Psi4 1.11's DLPNO, with MP2's correction to the basis limit and ωB97M-V's solvation. The separate reactants are the cluster alone, and the etchant with its waters, each at 1 mol/L but for water, which is pure. Every method's barrier is along the path whose top is the lowest found by ωB97M-V, though it may start from a minimum beside that path, and every method's highest free energy is on that same path, which needn't be the lowest by the other methods. These calculations missed their check against measurements. ωB97M-V's barriers are 13 kJ/mol (17%) off on average for molecules in water, and order 49 of 53 clearly different pairs rightly, but its differences are about as far off as the measured ones are large. Against films' etch rates it's 27 kJ/mol (30%) off for Si, Ge and their compounds, and 44 (54%) too low for metals' oxides. It orders only 24 of 35 clear pairs of films rightly, and wrongly makes nitride faster than silica in dilute HF, and Ge slower than Si in H₂O₂."], "members": [{"member": "Si(OH)₃–CH₃", "note": "Associative. Its record lists a doubt.", "ωB97M-V": 159.0, "PBE0-D3(BJ)": 162.9, "r²SCAN-D4": 144.6, "LC-ωPBE-D3(BJ)": 170.7, "CCSD(T)": 165.9, "ωB97M-V in C-PCM": 163.0}, {"member": "Si(OH)₃–CH₂SiH₃", "note": "Associative.", "ωB97M-V": 157.5, "PBE0-D3(BJ)": 154.4, "r²SCAN-D4": 145.8, "LC-ωPBE-D3(BJ)": 175.8, "CCSD(T)": 157.5, "ωB97M-V in C-PCM": 149.6}], "agreement": {"margin": 4.0, "all methods": {"on_each_member's_sign": {"agree": 2, "disagree": 0}, "on_each_pair's_order": {"agree": 0, "disagree": 1}}, "PBE0-D3(BJ) against ωB97M-V": {"on_each_member's_sign": {"agree": 2, "disagree": 0}, "on_each_pair's_order": {"agree": 0, "disagree": 0, "too_close_to_tell": 1}, "mean_difference": 0.4, "mean_absolute_difference_as_percent_of_the_mean_size": 2.2, "mean_absolute_difference_in_changes_between_members_as_percent_of_their_mean_size": null}, "r²SCAN-D4 against ωB97M-V": {"on_each_member's_sign": {"agree": 2, "disagree": 0}, "on_each_pair's_order": {"agree": 0, "disagree": 0, "too_close_to_tell": 1}, "mean_difference": -13.0, "mean_absolute_difference_as_percent_of_the_mean_size": 8.2, "mean_absolute_difference_in_changes_between_members_as_percent_of_their_mean_size": null}, "LC-ωPBE-D3(BJ) against ωB97M-V": {"on_each_member's_sign": {"agree": 2, "disagree": 0}, "on_each_pair's_order": {"agree": 0, "disagree": 0, "too_close_to_tell": 1}, "mean_difference": 15.0, "mean_absolute_difference_as_percent_of_the_mean_size": 9.5, "mean_absolute_difference_in_changes_between_members_as_percent_of_their_mean_size": null}, "CCSD(T) against ωB97M-V": {"on_each_member's_sign": {"agree": 2, "disagree": 0}, "on_each_pair's_order": {"agree": 0, "disagree": 0, "too_close_to_tell": 1}, "mean_difference": 3.45, "mean_absolute_difference_as_percent_of_the_mean_size": 2.2, "mean_absolute_difference_in_changes_between_members_as_percent_of_their_mean_size": null}, "ωB97M-V in C-PCM against ωB97M-V": {"on_each_member's_sign": {"agree": 2, "disagree": 0}, "on_each_pair's_order": {"agree": 0, "disagree": 0, "too_close_to_tell": 1}, "mean_difference": -1.95, "mean_absolute_difference_as_percent_of_the_mean_size": 3.8, "mean_absolute_difference_in_changes_between_members_as_percent_of_their_mean_size": null}}}, {"quantity": "the path's highest free energy above the separate reactants at 25 °C, in kJ/mol", "methods_and_checks": ["Each cluster is a free molecule, whose name gives the bond that breaks after a dash, or as atoms 1 and 2 of its SMILES, and one step's rate isn't a film's etch rate. The functionals' values are def2-TZVPD single points by PySCF 2.15.1, in SMD water unless another continuum is named, on B3LYP-D4's structures, which a learned potential proposed, and with B3LYP-D4's vibrations. Any CCSD(T) is Psi4 1.11's DLPNO, with MP2's correction to the basis limit and ωB97M-V's solvation. The separate reactants are the cluster alone, and the etchant with its waters, each at 1 mol/L but for water, which is pure. Every method's barrier is along the path whose top is the lowest found by ωB97M-V, though it may start from a minimum beside that path, and every method's highest free energy is on that same path, which needn't be the lowest by the other methods. These calculations missed their check against measurements. ωB97M-V's barriers are 13 kJ/mol (17%) off on average for molecules in water, and order 49 of 53 clearly different pairs rightly, but its differences are about as far off as the measured ones are large. Against films' etch rates it's 27 kJ/mol (30%) off for Si, Ge and their compounds, and 44 (54%) too low for metals' oxides. It orders only 24 of 35 clear pairs of films rightly, and wrongly makes nitride faster than silica in dilute HF, and Ge slower than Si in H₂O₂."], "members": [{"member": "Si(OH)₃–CH₃", "ωB97M-V": 159.0, "PBE0-D3(BJ)": 162.9, "r²SCAN-D4": 144.6, "LC-ωPBE-D3(BJ)": 170.7, "CCSD(T)": 165.9, "ωB97M-V in C-PCM": 163.0}, {"member": "Si(OH)₃–CH₂SiH₃", "ωB97M-V": 157.5, "PBE0-D3(BJ)": 154.4, "r²SCAN-D4": 145.8, "LC-ωPBE-D3(BJ)": 175.8, "CCSD(T)": 157.5, "ωB97M-V in C-PCM": 149.6}], "agreement": {"margin": 4.0, "all methods": {"on_each_member's_sign": {"agree": 2, "disagree": 0}, "on_each_pair's_order": {"agree": 0, "disagree": 1}}, "PBE0-D3(BJ) against ωB97M-V": {"on_each_member's_sign": {"agree": 2, "disagree": 0}, "on_each_pair's_order": {"agree": 0, "disagree": 0, "too_close_to_tell": 1}, "mean_difference": 0.4, "mean_absolute_difference_as_percent_of_the_mean_size": 2.2, "mean_absolute_difference_in_changes_between_members_as_percent_of_their_mean_size": null}, "r²SCAN-D4 against ωB97M-V": {"on_each_member's_sign": {"agree": 2, "disagree": 0}, "on_each_pair's_order": {"agree": 0, "disagree": 0, "too_close_to_tell": 1}, "mean_difference": -13.0, "mean_absolute_difference_as_percent_of_the_mean_size": 8.2, "mean_absolute_difference_in_changes_between_members_as_percent_of_their_mean_size": null}, "LC-ωPBE-D3(BJ) against ωB97M-V": {"on_each_member's_sign": {"agree": 2, "disagree": 0}, "on_each_pair's_order": {"agree": 0, "disagree": 0, "too_close_to_tell": 1}, "mean_difference": 15.0, "mean_absolute_difference_as_percent_of_the_mean_size": 9.5, "mean_absolute_difference_in_changes_between_members_as_percent_of_their_mean_size": null}, "CCSD(T) against ωB97M-V": {"on_each_member's_sign": {"agree": 2, "disagree": 0}, "on_each_pair's_order": {"agree": 0, "disagree": 0, "too_close_to_tell": 1}, "mean_difference": 3.45, "mean_absolute_difference_as_percent_of_the_mean_size": 2.2, "mean_absolute_difference_in_changes_between_members_as_percent_of_their_mean_size": null}, "ωB97M-V in C-PCM against ωB97M-V": {"on_each_member's_sign": {"agree": 2, "disagree": 0}, "on_each_pair's_order": {"agree": 0, "disagree": 0, "too_close_to_tell": 1}, "mean_difference": -1.95, "mean_absolute_difference_as_percent_of_the_mean_size": 3.8, "mean_absolute_difference_in_changes_between_members_as_percent_of_their_mean_size": null}}}]}